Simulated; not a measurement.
{"material": "Pcca BiGaO₃(010) on 4H SiC(11-20)", "family": "junctions of semiconductors and insulators", "design": {"substrate": "SiC 4H", "film": "BiGaO3", "fit": 1}, "method": "One abrupt interface between two stoichiometric slabs in vacuum, at 0 K, with the film strained to the substrate. Indices are on the axes of each space group's standard setting. Each crystal was relaxed beforehand in r²SCAN+rVV10 in VASP. The learned potential PET-MAD ranked its faces and endings, and with D3 chose the arrangement, and but for magnetic metals and some other magnets set the film's thinning and inner displacements and each slab's far face, which DFT holds as they are. r²SCAN+rVV10 in our DFT code (PAW, 480 eV, dipole correction) relaxed up to 6 Å on each side of the interface, and the same atoms of each slab alone, for up to three pairs of endings. The values are those of the pair with the highest work of separation less the cost of its two cuts, which is the potential's less what the bare slabs gain in DFT. Band edges are those of the unstrained bulk crystals in HSE06, plus any spin–orbit shift from r²SCAN in VASP, lined up by the atoms' potentials in each slab's middle, and followed to the interface along any field there.", "check_against_measurements": {"summary": "The valence offsets were compared with published measurements on 103 pairs, whatever face was measured, and the conduction offsets on 40, many of them derived from measured gaps. They were 0.91 and 0.93 eV off (root mean square). Half of the valence offsets were within 0.38 eV, but 19 missed by over 1 eV, and the worst by 3.9 eV. Sorted afterwards, those with a face that is said to be made neutral by a partly filled plane, or with a warning of a field, did no better than predicting no change, and those with a gap of over 6 eV were about 1.2 eV off. The work and the dipole are unchecked. About a fifth of the library was added after this comparison: most of its magnets, ordered alloys and semimetals, every crystal of over 24 atoms, and those with Pr, Nd or a noble gas.", "properties": {"valence offset": {"bar": "missed, with a mean error in a change of 0.92 eV, against a bar of 0.35 and 1.76 for predicting no change", "least_change_taken_as_resolved": "0.95 eV"}, "conduction offset": {"bar": "missed, with a mean error in a change of 0.70 eV, against a bar of 0.35 and 1.42 for predicting no change", "least_change_taken_as_resolved": "0.95 eV"}}}, "warnings": ["Nothing tests how far the two crystals would react in time, or whether this interface could be grown. Other faces, endings or oxygen contents can give very different values."], "caution": "Some of these results are doubtful; see the notes after them.", "substrate": {"formula": "SiC", "space_group": "P6_3mc (4H)", "lattice_lengths_A": [3.074, 3.074, 10.063], "face": "(11-20)", "cells_in_the_ending": 1, "outer_planes_before_relaxing": "Si₄C₄, Si₄C₄ at 1.5 Å", "on_the_relaxed_bare_face": "each element's outermost atom lies at a depth of 0.0 Å for C and 0.2 Å for Si", "hse06_gap_eV": 3.14, "r2scan_rvv10_gap_without_spin_orbit_coupling_eV": 2.57, "spin_orbit_coupling_included": false, "bare_ionisation_energy_eV": 6.57, "bare_electron_affinity_eV": 3.43}, "film": {"formula": "BiGaO3", "space_group": "Pcca", "lattice_lengths_A": [5.413, 5.143, 9.878], "face": "(010)", "cells_in_the_ending": 1, "outer_planes_before_relaxing": "Bi₂, O₄ at 1.2 Å, O₂ at 1.9 Å, Ga₄ at 2.6 Å (the cut goes through a plane of Bi₄, and leaves it partly filled, with Bi₂)", "on_the_relaxed_bare_face": "each element's outermost atom lies at a depth of 0.0 Å for Bi, 0.7 Å for O and 2.2 Å for Ga", "note": "The lattice lengths are the unstrained crystal's, and the bare levels the strained film's.", "hse06_gap_eV": 2.94, "r2scan_rvv10_gap_without_spin_orbit_coupling_eV": 2.34, "spin_orbit_coupling_included": true, "bare_ionisation_energy_eV": 5.43, "bare_electron_affinity_eV": 2.49}, "fit": "1 cell of BiGaO₃(010) on 1 of SiC(11-20), with [100] along [1-100], in 53.6 Å² and 176 atoms; the film is strained by +1.9% and −1.7% in the plane and +0.2% along its normal", "values": {"valence_offset_eV": -1.1, "conduction_offset_eV": -1.3, "work_of_separation_J_per_m2": 1.21, "shortest_distance_across_A": 1.72, "interface_dipole_eV": -2.24, "alignment": "staggered (type II), with the lower conduction edge in BiGaO₃ and the higher valence edge in SiC"}, "standard_errors": {}, "definitions": {"valence_offset_eV": "The film's valence edge less the substrate's.", "conduction_offset_eV": "The film's conduction edge less the substrate's.", "work_of_separation_J_per_m2": "The energy to part the interface into two relaxed slabs, with the film still strained.", "shortest_distance_across_A": "The shortest distance between an atom of the substrate and one of the film.", "interface_dipole_eV": "How far joining raises the film's levels against the substrate's, from where a common vacuum level puts them."}, "search": ["the learned potential PET-MAD, with D3's dispersion, relaxed 32 placings, and has a work of separation of 1.24 J/m² for this one", "SiC ends, before relaxing and in one cell of its face, in Si₄C₄, Si₄C₄ at 1.5 Å", "BiGaO₃ ends, before relaxing and in one cell of its face, in Bi₂, O₄ at 1.2 Å, O₂ at 1.9 Å, Ga₄ at 2.6 Å (the cut goes through a plane of Bi₄, and leaves it partly filled, with Bi₂)"], "other_endings": [], "bonding": "shortest distance across 1.72 Å (O–Si, the film's atom first); contacts within 1.17 times their covalent radii and 0.7 Å of both atoms' shortest: O–Si 3.7 per nm² at 1.72 Å, Bi–C 3.7 per nm² at 2.31 Å, Bi–Si 3.7 per nm² at 2.97 Å", "structure": {"cell_A": [[5.324, 0.0, 0.0], [0.0, 10.063, 0.0], [0.0, 0.0, 51.84]], "symbols": "Si Si Si Si C C C C Si Si Si Si C C C C Si Si Si Si C C C C Si Si Si Si C C C C Si Si Si Si C C C C Si Si Si Si C C C C Si Si Si Si C C C C Si Si Si Si C C C C Si Si Si Si C C C C Si Si Si Si C C C C Si Si Si Si C C C C Si Si Si Si C C C C Bi Bi O O O O O O Ga Ga Ga Ga O O O O O O Bi Bi Bi Bi O O O O O O Ga Ga Ga Ga O O O O O O Bi Bi Bi Bi O O O O O O Ga Ga Ga Ga O O O O O O Bi Bi Bi Bi O O O O O O Ga Ga Ga Ga O O O O O O Bi Bi", "substrate_atoms": 96, "positions_from_the_learned_potential_A": [[2.85, 0.12, 7.02], [2.47, 5.15, 7.02], [1.08, 2.62, 7.04], [4.24, 7.65, 7.04], [2.64, 1.85, 6.77], [2.68, 6.88, 6.78], [0.9, 4.35, 6.86], [4.42, 9.38, 6.86], [0.02, 10.05, 8.29], [5.3, 5.02, 8.29], [3.54, 2.51, 8.26], [1.78, 7.54, 8.27], [5.3, 1.87, 8.31], [0.02, 6.9, 8.31], [3.55, 4.39, 8.31], [1.77, 9.42, 8.31], [2.67, 10.06, 9.88], [2.65, 5.03, 9.88], [0.88, 2.52, 9.88], [4.44, 7.55, 9.88], [2.66, 1.89, 9.85], [2.66, 6.92, 9.85], [0.87, 4.41, 9.86], [4.45, 9.44, 9.86], [0.0, 10.06, 11.4], [5.32, 5.03, 11.4], [3.55, 2.51, 11.39], [1.78, 7.54, 11.39], [5.32, 1.88, 11.4], [0.0, 6.91, 11.4], [3.55, 4.41, 11.4], [1.78, 9.44, 11.4], [2.66, 10.06, 12.93], [2.66, 5.03, 12.93], [0.89, 2.52, 12.93], [4.44, 7.55, 12.93], [2.66, 1.88, 12.93], [2.66, 6.92, 12.93], [0.89, 4.41, 12.93], [4.44, 9.44, 12.93], [0.0, 10.06, 14.47], [0.0, 5.03, 14.47], [3.55, 2.52, 14.47], [1.77, 7.55, 14.47], [0.0, 1.88, 14.47], [0.0, 6.92, 14.47], [3.55, 4.41, 14.47], [1.77, 9.44, 14.47], [2.66, 10.06, 16.01], [2.66, 5.03, 16.01], [0.89, 2.52, 16.01], [4.44, 7.55, 16.01], [2.66, 1.88, 16.01], [2.66, 6.92, 16.01], [0.89, 4.41, 16.01], [4.44, 9.44, 16.01], [0.0, 10.06, 17.55], [0.0, 5.03, 17.55], [3.55, 2.52, 17.55], [1.77, 7.55, 17.55], [0.0, 1.88, 17.55], [0.0, 6.92, 17.55], [3.55, 4.41, 17.55], [1.77, 9.44, 17.55], [2.67, 10.06, 19.08], [2.66, 5.03, 19.07], [0.89, 2.52, 19.09], [4.44, 7.55, 19.08], [2.66, 1.88, 19.07], [2.66, 6.91, 19.07], [0.88, 4.41, 19.09], [4.44, 9.44, 19.09], [0.0, 0.0, 20.65], [5.32, 5.03, 20.64], [3.56, 2.51, 20.6], [1.76, 7.54, 20.59], [0.01, 1.89, 20.61], [5.31, 6.92, 20.61], [3.55, 4.4, 20.6], [1.78, 9.44, 20.6], [2.68, 10.05, 22.13], [2.64, 5.02, 22.12], [0.89, 2.51, 22.19], [4.44, 7.54, 22.19], [2.66, 1.87, 22.15], [2.66, 6.91, 22.15], [0.88, 4.4, 22.21], [4.44, 9.43, 22.21], [0.04, 0.04, 23.75], [5.28, 5.07, 23.75], [3.74, 2.6, 23.49], [1.58, 7.63, 23.49], [5.32, 1.84, 23.62], [5.32, 6.87, 23.63], [3.56, 4.39, 23.61], [1.76, 9.42, 23.61], [5.29, 3.01, 45.06], [0.04, 8.04, 45.07], [4.64, 4.81, 44.37], [1.89, 3.23, 44.39], [0.69, 9.84, 44.37], [3.44, 8.26, 44.39], [4.38, 1.96, 43.41], [0.95, 6.99, 43.41], [0.17, 0.53, 42.81], [2.62, 7.74, 42.87], [2.71, 2.71, 42.87], [5.16, 5.56, 42.81], [3.78, 6.55, 42.04], [1.55, 1.51, 42.04], [3.46, 3.7, 41.5], [0.8, 4.68, 41.52], [1.86, 8.74, 41.5], [4.52, 9.71, 41.52], [5.31, 3.05, 40.29], [2.63, 5.31, 40.28], [2.69, 0.28, 40.28], [0.01, 8.08, 40.29], [4.5, 4.65, 39.09], [1.84, 3.62, 39.09], [0.82, 9.68, 39.1], [3.48, 8.65, 39.1], [3.99, 1.62, 38.44], [1.33, 6.65, 38.44], [0.0, 0.53, 37.71], [2.66, 7.75, 37.71], [2.66, 2.72, 37.71], [0.0, 5.56, 37.71], [4.0, 6.65, 36.99], [1.33, 1.62, 36.99], [3.48, 3.62, 36.33], [0.82, 4.65, 36.33], [1.84, 8.66, 36.33], [4.51, 9.68, 36.33], [0.0, 3.01, 35.13], [2.66, 5.26, 35.14], [2.66, 0.23, 35.14], [0.0, 8.04, 35.14], [4.5, 4.65, 33.94], [1.84, 3.62, 33.94], [0.82, 9.68, 33.94], [3.48, 8.65, 33.95], [3.99, 1.62, 33.29], [1.33, 6.65, 33.29], [0.0, 0.53, 32.56], [2.66, 7.75, 32.56], [2.66, 2.72, 32.56], [0.0, 5.56, 32.56], [4.0, 6.65, 31.84], [1.33, 1.62, 31.83], [3.48, 3.62, 31.17], [0.82, 4.65, 31.18], [1.84, 8.66, 31.18], [4.51, 9.68, 31.18], [0.04, 2.99, 30.05], [2.7, 5.2, 29.92], [2.62, 0.17, 29.92], [5.28, 8.02, 30.05], [4.67, 4.69, 28.84], [1.98, 3.4, 28.97], [0.66, 9.72, 28.84], [3.34, 8.42, 28.97], [3.87, 1.2, 27.53], [1.45, 6.23, 27.54], [0.22, 0.34, 27.13], [2.59, 7.74, 27.45], [2.74, 2.72, 27.45], [5.11, 5.37, 27.13], [4.01, 6.8, 26.7], [1.31, 1.77, 26.7], [3.46, 4.14, 26.53], [0.53, 4.72, 25.31], [1.86, 9.16, 26.53], [4.8, 9.75, 25.31], [2.59, 5.63, 25.34], [2.74, 0.6, 25.34]], "relaxed_positions_A": [[2.85, 0.12, 7.02], [2.47, 5.15, 7.02], [1.08, 2.62, 7.04], [4.24, 7.65, 7.04], [2.64, 1.85, 6.77], [2.68, 6.88, 6.78], [0.9, 4.35, 6.86], [4.42, 9.38, 6.86], [0.02, 10.05, 8.29], [5.3, 5.02, 8.29], [3.54, 2.51, 8.26], [1.78, 7.54, 8.27], [5.3, 1.87, 8.31], [0.02, 6.9, 8.31], [3.55, 4.39, 8.31], [1.77, 9.42, 8.31], [2.67, 10.06, 9.88], [2.65, 5.03, 9.88], [0.88, 2.52, 9.88], [4.44, 7.55, 9.88], [2.66, 1.89, 9.85], [2.66, 6.92, 9.85], [0.87, 4.41, 9.86], [4.45, 9.44, 9.86], [0.0, 10.06, 11.4], [5.32, 5.03, 11.4], [3.55, 2.51, 11.39], [1.78, 7.54, 11.39], [5.32, 1.88, 11.4], [0.0, 6.91, 11.4], [3.55, 4.41, 11.4], [1.78, 9.44, 11.4], [2.66, 10.06, 12.93], [2.66, 5.03, 12.93], [0.89, 2.52, 12.93], [4.44, 7.55, 12.93], [2.66, 1.88, 12.93], [2.66, 6.92, 12.93], [0.89, 4.41, 12.93], [4.44, 9.44, 12.93], [0.0, 10.06, 14.47], [0.0, 5.03, 14.47], [3.55, 2.52, 14.47], [1.77, 7.55, 14.47], [0.0, 1.88, 14.47], [0.0, 6.92, 14.47], [3.55, 4.41, 14.47], [1.77, 9.44, 14.47], [2.66, 10.06, 16.01], [2.66, 5.03, 16.01], [0.89, 2.52, 16.01], [4.44, 7.55, 16.01], [2.66, 1.88, 16.01], [2.66, 6.92, 16.01], [0.89, 4.41, 16.01], [4.44, 9.44, 16.01], [0.0, 10.06, 17.55], [0.0, 5.03, 17.55], [3.55, 2.52, 17.55], [1.77, 7.55, 17.55], [0.0, 1.88, 17.55], [0.0, 6.92, 17.55], [3.55, 4.41, 17.55], [1.77, 9.44, 17.55], [2.66, 10.06, 19.08], [2.66, 5.03, 19.08], [0.89, 2.51, 19.09], [4.44, 7.55, 19.09], [2.66, 1.88, 19.08], [2.66, 6.91, 19.08], [0.88, 4.41, 19.1], [4.44, 9.44, 19.1], [-0.0, 0.01, 20.65], [5.32, 5.04, 20.65], [3.57, 2.52, 20.6], [1.75, 7.55, 20.6], [0.02, 1.89, 20.62], [5.3, 6.92, 20.62], [3.55, 4.41, 20.6], [1.77, 9.44, 20.6], [2.67, 10.05, 22.13], [2.65, 5.02, 22.13], [0.9, 2.52, 22.21], [4.42, 7.55, 22.21], [2.67, 1.87, 22.16], [2.65, 6.91, 22.16], [0.9, 4.4, 22.22], [4.43, 9.43, 22.22], [0.03, 0.05, 23.76], [5.3, 5.08, 23.76], [3.77, 2.6, 23.48], [1.55, 7.63, 23.48], [5.36, 1.86, 23.68], [5.29, 6.89, 23.68], [3.59, 4.39, 23.6], [1.74, 9.42, 23.6], [5.29, 2.96, 45.07], [0.03, 7.99, 45.07], [4.64, 4.77, 44.37], [1.89, 3.18, 44.39], [0.69, 9.8, 44.37], [3.44, 8.21, 44.4], [4.38, 1.91, 43.41], [0.95, 6.94, 43.41], [0.17, 0.49, 42.82], [2.62, 7.7, 42.88], [2.71, 2.66, 42.87], [5.16, 5.52, 42.82], [3.78, 6.5, 42.04], [1.54, 1.47, 42.04], [3.46, 3.66, 41.5], [0.8, 4.64, 41.53], [1.86, 8.69, 41.5], [4.52, 9.66, 41.53], [5.31, 3.01, 40.3], [2.63, 5.27, 40.29], [2.69, 0.24, 40.29], [0.01, 8.04, 40.3], [4.5, 4.61, 39.1], [1.84, 3.58, 39.1], [0.82, 9.64, 39.1], [3.48, 8.61, 39.1], [3.99, 1.58, 38.44], [1.33, 6.61, 38.44], [-0.0, 0.48, 37.72], [2.66, 7.7, 37.72], [2.66, 2.67, 37.72], [-0.0, 5.51, 37.72], [3.99, 6.61, 36.99], [1.33, 1.58, 36.99], [3.48, 3.57, 36.33], [0.82, 4.61, 36.33], [1.84, 8.61, 36.34], [4.5, 9.64, 36.33], [-0.0, 2.96, 35.14], [2.66, 5.22, 35.14], [2.66, 0.19, 35.14], [-0.0, 8.0, 35.14], [4.5, 4.61, 33.95], [1.84, 3.58, 33.95], [0.82, 9.64, 33.95], [3.48, 8.61, 33.95], [3.99, 1.58, 33.29], [1.33, 6.61, 33.29], [-0.0, 0.48, 32.56], [2.66, 7.7, 32.57], [2.66, 2.67, 32.57], [-0.0, 5.51, 32.57], [3.99, 6.61, 31.84], [1.33, 1.58, 31.84], [3.48, 3.57, 31.18], [0.82, 4.61, 31.18], [1.84, 8.61, 31.19], [4.5, 9.64, 31.18], [0.03, 2.96, 30.04], [2.69, 5.17, 29.91], [2.64, 0.14, 29.92], [5.29, 7.99, 30.04], [4.65, 4.63, 28.85], [1.96, 3.39, 28.96], [0.67, 9.66, 28.85], [3.36, 8.42, 28.97], [3.91, 1.21, 27.71], [1.42, 6.24, 27.71], [0.19, 0.31, 27.16], [2.57, 7.7, 27.47], [2.75, 2.67, 27.47], [5.14, 5.34, 27.16], [4.02, 6.76, 26.77], [1.31, 1.73, 26.77], [3.47, 4.08, 26.54], [0.54, 4.73, 25.34], [1.85, 9.11, 26.54], [4.78, 9.76, 25.34], [2.64, 5.59, 25.33], [2.68, 0.56, 25.33]], "largest_force_eV_per_A": 0.058}, "notes_on_the_results": {"warnings": ["BiGaO₃'s bare levels, and so the dipole, are those of its partly filled plane, and may be far from a real surface's. So may the line-up, where the crystals hardly bond."]}, "run_times": ["structure search with the learned potential PET-MAD and D3 (176 atoms): 590 s on 16 vCPUs (AMD EPYC).", "r²SCAN+rVV10 potentials and edges of a bulk crystal in our DFT code, 2 runs (8 to 20 atoms): 7 to 9 s each on 16 vCPUs (AMD EPYC).", "HSE06 band edges of a bulk crystal in our DFT code (8 atoms): 6 s on 16 vCPUs (AMD EPYC).", "HSE06 band edges of a bulk crystal in our DFT code (20 atoms): 26 s on 60 vCPUs (AMD EPYC).", "r²SCAN+rVV10 relaxation of a slab in our DFT code, 3 runs (80 to 176 atoms): 55 to 2,040 s each on 16 vCPUs (AMD EPYC, Intel Xeon).", "r²SCAN+rVV10 single point of a slab in our DFT code, 3 runs (80 to 176 atoms): 26 to 92 s each on 16 vCPUs (AMD EPYC, Intel Xeon)."]}